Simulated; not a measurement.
{"material": "R-3 ZnTiO₃(0001) on P-3m1 CaCd₂As₂(0001)", "family": "junctions of semiconductors and insulators", "design": {"substrate": "CaCd2As2", "film": "ZnTiO3", "fit": 1}, "method": "One abrupt interface between two stoichiometric slabs in vacuum, at 0 K, with the film strained to the substrate. Indices are on the axes of each space group's standard setting. Each crystal was relaxed beforehand in r²SCAN+rVV10 in VASP. The learned potential PET-MAD ranked its faces and endings, and with D3 chose the arrangement, and but for magnetic metals and some other magnets set the film's thinning and inner displacements and each slab's far face, which DFT holds as they are. r²SCAN+rVV10 in our DFT code (PAW, 480 eV, dipole correction) relaxed up to 6 Å on each side of the interface, and the same atoms of each slab alone, for up to three pairs of endings. The values are those of the pair with the highest work of separation less the cost of its two cuts, which is the potential's less what the bare slabs gain in DFT. Band edges are those of the unstrained bulk crystals in HSE06, plus any spin–orbit shift from r²SCAN in VASP, lined up by the atoms' potentials in each slab's middle, and followed to the interface along any field there.", "check_against_measurements": {"summary": "The valence offsets were compared with published measurements on 103 pairs, whatever face was measured, and the conduction offsets on 40, many of them derived from measured gaps. They were 0.91 and 0.93 eV off (root mean square). Half of the valence offsets were within 0.38 eV, but 19 missed by over 1 eV, and the worst by 3.9 eV. Sorted afterwards, those with a face that is said to be made neutral by a partly filled plane, or with a warning of a field, did no better than predicting no change, and those with a gap of over 6 eV were about 1.2 eV off. The work and the dipole are unchecked. About a fifth of the library was added after this comparison: most of its magnets, ordered alloys and semimetals, every crystal of over 24 atoms, and those with Pr, Nd or a noble gas.", "properties": {"valence offset": {"bar": "missed, with a mean error in a change of 0.92 eV, against a bar of 0.35 and 1.76 for predicting no change", "least_change_taken_as_resolved": "0.95 eV"}, "conduction offset": {"bar": "missed, with a mean error in a change of 0.70 eV, against a bar of 0.35 and 1.42 for predicting no change", "least_change_taken_as_resolved": "0.95 eV"}}}, "known_limit": "Our DFT code often warns that a k-mesh, which is shifted off Γ, lacks the crystal's symmetry. For 107 bulk crystals with that warning, the HSE06 gaps were within 0.1 eV of VASP's. Its effect on the slabs is untested.", "warnings": ["Nothing tests how far the two crystals would react in time, or whether this interface could be grown. Other faces, endings or oxygen contents can give very different values."], "substrate": {"formula": "CaCd2As2", "space_group": "P-3m1", "lattice_lengths_A": [4.398, 4.398, 7.155], "face": "(0001)", "cells_in_the_ending": 1, "outer_planes_before_relaxing": "Cd, As at 0.9 Å, Ca at 2.6 Å", "on_the_relaxed_bare_face": "each element's outermost atom lies at a depth of 0.0 Å for Cd, 0.6 Å for As and 2.4 Å for Ca", "hse06_gap_eV": 0.91, "r2scan_rvv10_gap_without_spin_orbit_coupling_eV": 0.77, "spin_orbit_coupling_included": true, "bare_ionisation_energy_eV": 4.22, "bare_electron_affinity_eV": 3.32}, "film": {"formula": "ZnTiO3", "space_group": "R-3", "lattice_lengths_A": [5.069, 5.069, 13.822], "face": "(0001)", "cells_in_the_ending": 1, "outer_planes_before_relaxing": "Zn, O₃ at 0.8 Å, Ti at 1.6 Å, Ti at 2.2 Å", "on_the_relaxed_bare_face": "each element's outermost atom lies at a depth of 0.0 Å for Zn, 0.2 Å for O and 1.0 Å for Ti", "note": "The lattice lengths are the unstrained crystal's, and the bare levels the strained film's.", "hse06_gap_eV": 4.76, "r2scan_rvv10_gap_without_spin_orbit_coupling_eV": 3.45, "spin_orbit_coupling_included": true, "bare_ionisation_energy_eV": 7.44, "bare_electron_affinity_eV": 2.68}, "fit": "3 cells of ZnTiO₃(0001) on 4 of CaCd₂As₂(0001), with [01-10] along [11-20], in 67.0 Å² and 200 atoms; the film is strained by +0.2% and +0.2% in the plane and +0.0% along its normal", "values": {"valence_offset_eV": -2.98, "conduction_offset_eV": 0.88, "work_of_separation_J_per_m2": 1.07, "shortest_distance_across_A": 2.42, "interface_dipole_eV": 0.24, "alignment": "straddling (type I), with the lower conduction edge in CaCd₂As₂ and the higher valence edge in CaCd₂As₂"}, "standard_errors": {}, "definitions": {"valence_offset_eV": "The film's valence edge less the substrate's.", "conduction_offset_eV": "The film's conduction edge less the substrate's.", "work_of_separation_J_per_m2": "The energy to part the interface into two relaxed slabs, with the film still strained.", "shortest_distance_across_A": "The shortest distance between an atom of the substrate and one of the film.", "interface_dipole_eV": "How far joining raises the film's levels against the substrate's, from where a common vacuum level puts them."}, "search": ["the learned potential PET-MAD, with D3's dispersion, relaxed 32 placings, and has a work of separation of 1.06 J/m² for this one", "CaCd₂As₂ ends, before relaxing and in one cell of its face, in Cd, As at 0.9 Å, Ca at 2.6 Å", "ZnTiO₃ ends, before relaxing and in one cell of its face, in Zn, O₃ at 0.8 Å, Ti at 1.6 Å, Ti at 2.2 Å"], "other_endings": [], "bonding": "shortest distance across 2.42 Å (O–Cd, the film's atom first); contacts within 1.17 times their covalent radii and 0.7 Å of both atoms' shortest: O–Cd 9.0 per nm² at 2.42–2.44 Å, Zn–As 4.5 per nm² at 2.48–2.49 Å, Zn–Cd 4.5 per nm² at 2.83 Å", "structure": {"cell_A": [[8.795, 0.0, 0.0], [-4.398, 7.617, 0.0], [0.0, 0.0, 60.48]], "symbols": "Cd As Ca As Cd Cd As Ca As Cd Cd As Ca As Cd Cd As Ca As Cd Cd As Ca As Cd Cd As Ca As Cd Cd As Ca As Cd Cd As Ca As Cd Cd As Ca As Cd Cd As Ca As Cd Cd As Ca As Cd Cd As Ca As Cd Cd As Ca As Cd Cd As Ca As Cd Cd As Ca As Cd Cd As Ca As Cd Zn O O O Ti Ti O O O Zn Zn O O O Ti Ti O O O Zn Zn O O O Ti Ti O O O Zn Zn O O O Ti Ti O O O Zn Zn O O O Ti Ti O O O Zn Zn O O O Ti Ti O O O Zn Zn O O O Ti Ti O O O Zn Zn O O O Ti Ti O O O Zn Zn O O O Ti Ti O O O Zn Zn O O O Ti Ti O O O Zn Zn O O O Ti Ti O O O Zn Zn O O O Ti Ti O O O Zn", "substrate_atoms": 80, "positions_from_the_learned_potential_A": [[2.2, 1.27, 7.82], [-0.0, 2.54, 8.39], [0.0, 0.0, 10.19], [2.2, 1.27, 11.87], [0.0, 2.54, 12.79], [2.2, 1.27, 14.69], [0.0, 2.54, 15.63], [0.0, 0.0, 17.32], [2.2, 1.27, 19.0], [0.0, 2.54, 19.94], [2.2, 1.27, 21.85], [0.0, 2.54, 22.78], [0.0, 0.0, 24.47], [2.2, 1.27, 26.16], [0.0, 2.54, 27.1], [2.2, 1.27, 29.0], [0.02, 2.54, 29.9], [8.72, 0.04, 31.54], [2.58, 1.34, 33.41], [0.18, 1.61, 34.44], [-0.0, 5.08, 7.82], [-2.2, 6.35, 8.39], [-2.2, 3.81, 10.19], [-0.0, 5.08, 11.87], [-2.2, 6.35, 12.79], [0.0, 5.08, 14.69], [-2.2, 6.35, 15.63], [-2.2, 3.81, 17.32], [0.0, 5.08, 19.0], [-2.2, 6.35, 19.94], [0.0, 5.08, 21.85], [-2.2, 6.35, 22.78], [-2.2, 3.81, 24.47], [0.0, 5.08, 26.16], [-2.2, 6.35, 27.1], [0.0, 5.08, 29.0], [-2.2, 6.35, 29.94], [6.59, 3.73, 31.55], [-0.13, 4.71, 33.41], [-2.2, 6.35, 33.65], [6.59, 1.27, 7.82], [4.39, 2.54, 8.39], [4.4, 0.0, 10.19], [6.6, 1.27, 11.87], [4.4, 2.54, 12.79], [6.6, 1.27, 14.69], [4.4, 2.54, 15.63], [0.0, 7.62, 17.32], [6.6, 1.27, 19.0], [4.4, 2.54, 19.94], [6.6, 1.27, 21.85], [4.4, 2.54, 22.78], [0.0, 7.62, 24.47], [6.6, 1.27, 26.16], [4.4, 2.54, 27.1], [6.6, 1.27, 29.0], [4.38, 2.55, 29.9], [4.47, 0.04, 31.54], [6.6, 1.27, 33.23], [5.1, 3.15, 34.44], [4.4, 5.08, 7.82], [2.19, 6.35, 8.39], [2.2, 3.81, 10.19], [4.4, 5.08, 11.87], [2.2, 6.35, 12.79], [4.4, 5.08, 14.69], [2.2, 6.35, 15.63], [2.2, 3.81, 17.32], [4.4, 5.08, 19.0], [2.2, 6.35, 19.94], [4.4, 5.08, 21.85], [2.2, 6.35, 22.78], [2.2, 3.81, 24.47], [4.4, 5.08, 26.16], [2.2, 6.35, 27.1], [4.4, 5.08, 29.0], [2.19, 6.33, 29.9], [2.2, 3.81, 31.75], [4.15, 5.37, 33.41], [1.3, 6.65, 34.44], [3.66, 6.34, 52.66], [0.89, 4.69, 52.43], [2.08, 2.23, 52.43], [3.61, 4.48, 52.44], [5.13, 3.8, 51.61], [2.19, 3.8, 51.12], [6.45, 2.94, 50.26], [5.21, 5.38, 50.26], [3.72, 3.08, 50.26], [3.66, 6.34, 49.4], [5.12, 3.8, 48.68], [2.35, 2.12, 47.84], [3.57, 4.78, 47.84], [0.66, 4.5, 47.84], [2.19, 3.8, 47.02], [3.66, 6.34, 46.47], [3.5, 2.94, 45.65], [2.28, 5.36, 45.65], [0.79, 3.1, 45.65], [5.12, 3.8, 44.82], [2.19, 3.8, 44.06], [3.81, 4.66, 43.23], [5.03, 2.24, 43.23], [-2.27, 4.5, 43.23], [3.66, 6.34, 42.41], [5.12, 3.8, 41.86], [4.97, 5.48, 41.04], [3.75, 2.82, 41.04], [6.66, 3.1, 41.04], [2.19, 3.8, 40.23], [3.64, 6.33, 39.47], [0.89, 4.66, 38.61], [2.09, 2.24, 38.61], [3.59, 4.49, 38.61], [5.13, 3.81, 37.79], [2.19, 3.8, 37.24], [6.49, 2.95, 36.39], [5.28, 5.36, 36.55], [3.71, 3.07, 36.42], [3.79, 6.24, 35.72], [-0.74, 3.8, 52.66], [5.29, 2.15, 52.43], [2.08, 7.31, 52.43], [-0.79, 1.94, 52.44], [0.73, 1.26, 51.61], [6.59, 1.26, 51.12], [2.06, 0.4, 50.26], [0.81, 2.84, 50.26], [8.11, 0.55, 50.26], [-0.74, 3.8, 49.4], [0.73, 1.26, 48.68], [2.35, 7.2, 47.84], [-0.83, 2.24, 47.84], [5.06, 1.96, 47.84], [6.59, 1.26, 47.02], [-0.74, 3.8, 46.47], [7.9, 0.4, 45.65], [6.68, 2.82, 45.65], [5.19, 0.56, 45.65], [0.73, 1.26, 44.82], [6.59, 1.26, 44.06], [-0.58, 2.12, 43.23], [-3.76, 7.31, 43.23], [2.12, 1.96, 43.23], [-0.74, 3.8, 42.41], [0.73, 1.26, 41.86], [0.57, 2.94, 41.04], [8.15, 0.29, 41.04], [2.26, 0.56, 41.04], [6.59, 1.26, 40.23], [-0.72, 3.78, 39.47], [5.29, 2.11, 38.59], [2.11, 7.33, 38.59], [-0.82, 1.97, 38.58], [0.74, 1.24, 37.79], [6.6, 1.26, 37.26], [2.0, 0.35, 36.55], [0.8, 2.85, 36.41], [8.11, 0.51, 36.39], [-0.72, 3.96, 35.72], [3.66, 1.26, 52.66], [-3.51, 7.23, 52.43], [-2.32, 4.77, 52.43], [-0.79, 7.02, 52.44], [0.73, 6.34, 51.61], [-2.2, 6.34, 51.12], [2.06, 5.48, 50.26], [5.21, 0.3, 50.26], [-0.68, 5.62, 50.26], [3.66, 1.26, 49.4], [0.73, 6.34, 48.68], [-2.05, 4.66, 47.84], [-0.83, 7.31, 47.84], [-3.74, 7.04, 47.84], [-2.21, 6.34, 47.02], [3.66, 1.26, 46.47], [-0.9, 5.48, 45.65], [2.28, 0.29, 45.65], [5.19, 5.64, 45.65], [0.73, 6.34, 44.82], [-2.21, 6.34, 44.06], [-0.58, 7.2, 43.23], [0.63, 4.78, 43.23], [2.12, 7.04, 43.23], [3.66, 1.26, 42.41], [0.73, 6.34, 41.86], [4.97, 0.4, 41.04], [-0.65, 5.36, 41.04], [2.26, 5.64, 41.04], [-2.21, 6.34, 40.3], [3.67, 1.28, 39.47], [-3.54, 7.22, 38.7], [-2.3, 4.74, 38.69], [-0.77, 7.06, 38.69], [0.71, 6.34, 37.79], [-2.2, 6.33, 37.42], [2.07, 5.48, 36.42], [5.19, 0.33, 36.39], [-0.7, 5.69, 36.55], [3.51, 1.19, 35.72]], "relaxed_positions_A": [[2.2, 1.27, 7.82], [-0.0, 2.54, 8.39], [0.0, 0.0, 10.19], [2.2, 1.27, 11.87], [0.0, 2.54, 12.79], [2.2, 1.27, 14.69], [0.0, 2.54, 15.63], [0.0, 0.0, 17.32], [2.2, 1.27, 19.0], [0.0, 2.54, 19.94], [2.2, 1.27, 21.85], [0.0, 2.54, 22.78], [0.0, 0.0, 24.47], [2.2, 1.27, 26.16], [0.0, 2.54, 27.1], [2.2, 1.27, 29.0], [0.02, 2.55, 29.92], [8.73, 0.05, 31.55], [2.58, 1.34, 33.46], [0.17, 1.6, 34.47], [-0.0, 5.08, 7.82], [-2.2, 6.35, 8.39], [-2.2, 3.81, 10.19], [-0.0, 5.08, 11.87], [-2.2, 6.35, 12.79], [0.0, 5.08, 14.69], [-2.2, 6.35, 15.63], [-2.2, 3.81, 17.32], [0.0, 5.08, 19.0], [-2.2, 6.35, 19.94], [0.0, 5.08, 21.85], [-2.2, 6.35, 22.78], [-2.2, 3.81, 24.47], [0.0, 5.08, 26.16], [-2.2, 6.35, 27.1], [0.0, 5.08, 29.0], [-2.2, 6.34, 29.95], [6.59, 3.73, 31.56], [-0.14, 4.71, 33.46], [-2.2, 6.35, 33.75], [6.59, 1.27, 7.82], [4.39, 2.54, 8.39], [4.4, 0.0, 10.19], [6.6, 1.27, 11.87], [4.4, 2.54, 12.79], [6.6, 1.27, 14.69], [4.4, 2.54, 15.63], [0.0, 7.62, 17.32], [6.6, 1.27, 19.0], [4.4, 2.54, 19.94], [6.6, 1.27, 21.85], [4.4, 2.54, 22.78], [0.0, 7.62, 24.47], [6.6, 1.27, 26.16], [4.4, 2.54, 27.1], [6.6, 1.27, 29.0], [4.39, 2.55, 29.92], [4.46, 0.03, 31.56], [6.58, 1.26, 33.29], [5.1, 3.17, 34.48], [4.4, 5.08, 7.82], [2.19, 6.35, 8.39], [2.2, 3.81, 10.19], [4.4, 5.08, 11.87], [2.2, 6.35, 12.79], [4.4, 5.08, 14.69], [2.2, 6.35, 15.63], [2.2, 3.81, 17.32], [4.4, 5.08, 19.0], [2.2, 6.35, 19.94], [4.4, 5.08, 21.85], [2.2, 6.35, 22.78], [2.2, 3.81, 24.47], [4.4, 5.08, 26.16], [2.2, 6.35, 27.1], [4.4, 5.08, 29.0], [2.2, 6.33, 29.92], [2.2, 3.81, 31.78], [4.13, 5.4, 33.46], [1.31, 6.64, 34.48], [3.67, 6.34, 52.72], [0.9, 4.69, 52.49], [2.08, 2.23, 52.49], [3.62, 4.49, 52.49], [5.13, 3.8, 51.67], [2.2, 3.8, 51.18], [6.46, 2.94, 50.31], [5.22, 5.39, 50.32], [3.72, 3.09, 50.31], [3.66, 6.34, 49.45], [5.13, 3.8, 48.74], [2.35, 2.12, 47.9], [3.57, 4.78, 47.9], [0.66, 4.51, 47.9], [2.2, 3.8, 47.08], [3.66, 6.34, 46.52], [3.51, 2.94, 45.7], [2.29, 5.37, 45.7], [0.8, 3.1, 45.7], [5.13, 3.8, 44.87], [2.2, 3.8, 44.12], [3.82, 4.66, 43.29], [5.04, 2.24, 43.29], [-2.27, 4.51, 43.29], [3.66, 6.34, 42.47], [5.13, 3.8, 41.92], [4.97, 5.48, 41.1], [3.75, 2.83, 41.1], [6.66, 3.1, 41.1], [2.2, 3.8, 40.26], [3.64, 6.34, 39.51], [0.9, 4.67, 38.66], [2.1, 2.25, 38.66], [3.6, 4.5, 38.66], [5.14, 3.82, 37.84], [2.2, 3.8, 37.28], [6.49, 2.95, 36.45], [5.29, 5.36, 36.59], [3.72, 3.07, 36.47], [3.79, 6.26, 35.77], [-0.73, 3.8, 52.72], [5.29, 2.15, 52.49], [2.08, 7.31, 52.49], [-0.78, 1.95, 52.49], [0.73, 1.26, 51.67], [6.6, 1.27, 51.18], [2.06, 0.4, 50.31], [0.82, 2.85, 50.32], [8.12, 0.55, 50.31], [-0.73, 3.8, 49.45], [0.73, 1.26, 48.74], [2.35, 7.2, 47.9], [-0.83, 2.24, 47.9], [5.06, 1.97, 47.9], [6.59, 1.27, 47.08], [-0.74, 3.8, 46.52], [7.9, 0.4, 45.7], [6.68, 2.83, 45.7], [5.2, 0.56, 45.7], [0.73, 1.26, 44.87], [6.59, 1.26, 44.12], [-0.58, 2.12, 43.29], [-3.76, 7.32, 43.29], [2.13, 1.97, 43.29], [-0.74, 3.8, 42.47], [0.73, 1.26, 41.92], [0.57, 2.94, 41.1], [8.15, 0.29, 41.1], [2.26, 0.56, 41.1], [6.59, 1.26, 40.26], [-0.72, 3.79, 39.51], [5.29, 2.12, 38.65], [2.11, 7.33, 38.65], [-0.81, 1.97, 38.65], [0.74, 1.25, 37.84], [6.59, 1.27, 37.3], [2.0, 0.35, 36.59], [0.8, 2.85, 36.47], [8.1, 0.51, 36.45], [-0.72, 3.96, 35.76], [3.67, 1.26, 52.72], [-3.5, 7.23, 52.49], [-2.31, 4.77, 52.49], [-0.78, 7.03, 52.49], [0.73, 6.34, 51.67], [-2.2, 6.34, 51.18], [2.06, 5.48, 50.31], [5.22, 0.31, 50.32], [-0.68, 5.63, 50.31], [3.66, 1.27, 49.45], [0.73, 6.34, 48.74], [-2.04, 4.66, 47.9], [-0.83, 7.32, 47.9], [-3.73, 7.05, 47.9], [-2.2, 6.34, 47.08], [3.66, 1.26, 46.52], [-0.89, 5.48, 45.7], [2.29, 0.29, 45.7], [5.2, 5.64, 45.7], [0.73, 6.34, 44.87], [-2.2, 6.34, 44.12], [-0.58, 7.2, 43.29], [0.64, 4.78, 43.29], [2.13, 7.05, 43.29], [3.66, 1.27, 42.47], [0.73, 6.34, 41.92], [4.97, 0.4, 41.1], [-0.64, 5.37, 41.1], [2.26, 5.64, 41.1], [-2.2, 6.34, 40.34], [3.67, 1.29, 39.51], [-3.53, 7.22, 38.75], [-2.3, 4.75, 38.75], [-0.77, 7.05, 38.75], [0.71, 6.34, 37.84], [-2.2, 6.34, 37.46], [2.07, 5.49, 36.47], [5.18, 0.33, 36.45], [-0.69, 5.7, 36.59], [3.52, 1.2, 35.76]], "largest_force_eV_per_A": 0.064}, "run_times": ["structure search with the learned potential PET-MAD and D3 (200 atoms): 364 s on 16 vCPUs (AMD EPYC).", "r²SCAN+rVV10 potentials and edges of a bulk crystal in our DFT code, 2 runs (5 to 10 atoms): 4 to 10 s each on 16 vCPUs (AMD EPYC).", "HSE06 band edges of a bulk crystal in our DFT code, 2 runs (5 to 10 atoms): 9 to 10 s each on 16 vCPUs (AMD EPYC).", "r²SCAN+rVV10 relaxation of a slab in our DFT code, 3 runs (80 to 200 atoms): 27 to 888 s each on 16 vCPUs (AMD EPYC, Intel Xeon).", "r²SCAN+rVV10 single point of a slab in our DFT code (200 atoms): 435 s on 60 vCPUs (Intel Xeon).", "r²SCAN+rVV10 single point of a slab in our DFT code, 2 runs (80 to 120 atoms): 87 to 125 s each on 16 vCPUs (AMD EPYC, Intel Xeon)."]}